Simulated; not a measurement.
{"film": "amorphous In–Ga–Zn oxide (In:Ga:Zn = 1:1:4)", "defect": "one F in place of an O", "series": "F atoms in place of O in amorphous In–Ga–Zn oxide (In:Ga:Zn = 1:1:4), from site to site", "method": "Plane-wave PAW DFT in our DFT code, at the one k-point (¼, ¼, ¼) and at the film's own fixed lattice. r²SCAN found the structures, with the middle of a smooth cutoff at 330 eV in the searches and then at 540 eV. HSE06, DD-PBE0 and HISS are single points at those structures, at 510 eV. DD-PBE0 has 1/ε∞ = 0.272 of exact exchange, by the film's calculated ε∞, and HISS is a double range-separated hybrid. An even number of electrons was relaxed without spin, and then tested for a lower magnetic state in r²SCAN, but not in the hybrids. \"HSE06, relaxed\" is no single point, but has each structure converged again in HSE06. At each charge DFT relaxed starting structures about the site. Where a first round of those gave a form of the wanted sort, with an even number of electrons, a learned potential proposed more. The lowest form of that sort was taken, which needn't be the lowest in the cell. Where hops were searched, it then settled, step by step, into any lower minimum that it reaches with its charge kept, either over less than 0.2 eV or, if that minimum is no hop away, by a way no higher than its lowest hop. The film wasn't annealed about it. At +1 it's the ion F⁻ at the chosen O's site, or within 2.5 Å of it. At −1, r²SCAN searched for a form that traps two further electrons on metals, of which one lies within 4.2 Å of that site or of the ion. Where there is none, or the level (+1/−1) lies over the conduction edge, it's a shallow donor as far as this search shows, and any such trap is at most metastable. Its starts had the ion at or beside its site, so that form and level are for an ion that has had no time to diffuse away. Parting into a neutral vacancy and a distant ion is often lower, and is estimated apart, where both were calculated. That adds the vacancy's formation energy to that of the added ion that is its cell's lowest in r²SCAN, with no interaction or barrier. Charge 0 wasn't searched, since all three traps of one electron that we tested gave it to the band in a larger cell. A hop moves the defect by over 1.5 Å, or changes which anions are bonded to each other. It keeps its charge all the way, and in r²SCAN has a barrier back of at least 0.15 eV. Ways on which the charge leaves for a band weren't aimed at, and don't count. A move of under 2.5 Å counts only if the ion both loses a metal and gains one. Changing places with an O was hardly searched. A hop may only cross the void that it's in, and leaving that can take several times as much, so the lowest doesn't show how mobile it is. Its hops were aimed at places between the film's atoms. Most leave its own site vacant, though an O may move in. Those by way of a second vacancy, which may be far lower, weren't searched. A hop's barrier is r²SCAN's highest saddle over the start, with no zero-point energy or correction for images. Where it has several, those within 0.1 eV of that one were tested too, and some lower ones, as where its prefactor is large. Its rate adds the waiting time over any of them that lengthens the wait by a quarter or more in some method. An untested one may still be the slowest. A rate is along that one way, and counts no time in any minimum but the start. A hop's end may fall further. A single hop may be undone, so these aren't the activation energies of diffusion. Climbing-image nudged elastic bands (NEBs) ran towards the likeliest neighbouring minima. A saddle was sought at each hump, and any that converged was relaxed down both sides, until saddles, or NEBs with no hump, joined the two ends, or a few rounds had run. The lowest hops found are given, with each sort of end in turn. Rates are from harmonic transition-state theory with quantum modes and no thermal expansion, times Skodje and Truhlar's tunnelling factor for a parabolic barrier. A prefactor is one saddle's rate divided by exp(−barrier/kT), so it includes the zero-point energy, which the barrier leaves out. Every method's rate has r²SCAN's prefactor, in which any other mode within 15 cm⁻¹ of zero counts as 15. The modes are the whole cell's, at the lower cutoff. Structures and charges are r²SCAN's. A way that was still unjoined after a few rounds of NEBs was dropped, unless those put it under every joined hop, in which case more were run. In, Ga and Zn count as bonded to O, F or N within 2.65, 2.35 and 2.5 Å, and to Cl within 0.35 more. Two anions are bonded within 2.1 Å, or 2.3 with Cl. A metal's count of O leaves out an added O₂. Its bond to O is broken or made if it passes that length by 0.15 Å on both sides.", "film's_making": "The film is modelled by 6 cubic, periodic and stoichiometric cells of 156 atoms, with no surface and no hydrogen of their own. A learned potential cooled each from a melt, at 10 K/ps from 1,900 to 700 K, at no pressure. 2 more of this film's cells were dropped for beginning to crystallise. r²SCAN relaxed the cells to zero pressure, though a cube keeps a shear stress of about 1 GPa, and aged them: it put a vacancy (neutral, and +2) or a proton at each O, or a hydride beside each metal atom, relaxed, undid that and relaxed again, and kept any form that was over 0.04 eV lower with no O–O or metal–metal bond. A wider search can still find lower ones. A sputtered or ALD film isn't made so, and its structure may differ.", "known_errors": "At 14 sites of seven such defects in two compositions, r²SCAN's search was repeated with about twice the starts and paths. Two, of F and Cl in an O's place, found lower starts and hadn't ended. Of the others' 14 lowest barriers, eight stayed within 0.05 eV, and six fell, by 3 to 23%, so a lower hop is often missed. Converged again in cells four times as large, in r²SCAN at the lower cutoff, 13 barriers moved by 0.06 eV (root mean square; 4% of their mean), and one of them by about 20%. Another, which moves 26 atoms, didn't converge there. At the same structures, 94 r²SCAN barriers, none of them O₂'s, differed in VASP by 0.05 eV (root mean square; 4% of their mean), and the oxide ion's by 9%. Against the RPA at the same structures, 131 barriers of F, Cl, N₂ and the oxide ion differed by 8% in r²SCAN, 4% in HSE06, 5% in DD-PBE0 and 14% in HISS (root mean squares, over their mean of 1.3 eV). These defects' prefactors weren't tested, and nor was the harmonic approximation.", "lab_check": "We know of no measured barrier or rate that is surely this defect's, so these values are unchecked.", "cell": {"atoms": "In12 Ga12 Zn48 O84", "side_Å": 12.46, "film's_density_g/cm³": 5.7}, "site": "cell 3, site 145 (GaZn2), an O that was chosen at random, apart from its cell's others", "charges": [{"charge": "+1", "start": {"it_is": "a fluoride ion", "its_anions": [{"atom": "F", "its_metals_(and_how_many_O_each_has)": "Ga at 1.98 Å (4 O), Zn at 2.07 Å (3 O), Zn at 2.44 Å (4 O)", "Bader_charge_e": -0.79}]}, "search": "36 relaxations at neighbouring places, 24 NEBs and 20 saddles, some of which may be the same", "hops": [{"hop": "F moves to another place", "its_move_Å": 3.43, "its_metals": {"kept": "Ga", "lost": "Zn2", "gained": "Ga"}, "from_its_site_at_the_start_and_the_end_Å": [0.9, 2.6], "an_O_ends_within_1_Å_of_where_it_was": false, "saddles_on_the_way": 3, "at_the_highest": "a rearrangement on the way", "film's_change": {"furthest_move": "F by 3.43 Å", "move_over_0.5_Å": "1 F, 7 O, 2 Zn and 2 Ga", "bonds_broken": "2 Ga–O and 6 Zn–O", "bonds_made": "6 Zn–O"}, "saddle": {"its_unstable_mode_moves_most": "O", "its_anions": [{"atom": "F", "its_metals_(and_how_many_O_each_has)": "Zn at 1.95 Å (3 O), Ga at 2.05 Å (4 O)", "Bader_charge_e": -0.8}], "moving_O's_metals": "Ga at 1.79 Å (4 O), Zn at 1.84 Å (4 O), Zn at 1.86 Å (4 O)", "atoms_within_3.5_Å_of_the_moving_O_xyz": "O 0.00 0.00 0.00; Ga -0.60 -0.97 1.38; Zn 1.43 1.12 -0.32; Zn -1.34 -0.16 -1.28; F 1.21 -0.39 2.14; O -2.35 -0.98 0.44; O 0.52 2.05 -1.90; O 2.57 -0.10 -1.53; O -0.16 -2.75 1.87; O -0.93 -1.30 -2.97; O -1.51 -0.78 3.01; Zn 2.49 -2.00 -1.37", "imaginary_wavenumber_cm⁻¹": 59}, "end": {"it_is": "a fluoride ion", "its_anions": [{"atom": "F", "its_metals_(and_how_many_O_each_has)": "Ga at 1.89 Å (3 O), Ga at 1.96 Å (3 O)", "Bader_charge_e": -0.8}]}, "end_over_the_start_eV": {"r²SCAN": 0.93, "HSE06": 0.93, "DD-PBE0": 0.93, "HISS": 0.92, "HSE06, relaxed": 0.94}, "barrier_eV": {"r²SCAN": 1.26, "HSE06": 1.33, "DD-PBE0": 1.34, "HISS": 1.44, "HSE06, relaxed": 1.35}, "barrier's_range_across_methods": {"eV": 0.18, "percent_of_their_mean": 13}, "zero-point_change_eV": -0.04, "other_saddles_that_slow_it": [{"over_r²SCAN's_highest_eV": {"r²SCAN": -0.12, "HSE06": -0.2, "DD-PBE0": -0.2, "HISS": -0.29}, "imaginary_wavenumber_cm⁻¹": 58, "zero-point_change_eV": 0.01, "prefactor_THz": {"100 °C": 1.8, "250 °C": 1.9, "400 °C": 2.0}}], "rates": {"100 °C": {"prefactor_THz": 42.0, "log10_of_the_rate_per_second": {"r²SCAN": -3.6, "HSE06": -4.3, "DD-PBE0": -4.4, "HISS": -5.8, "HSE06, relaxed": -4.6}, "range_in_decades": 2.2}, "250 °C": {"prefactor_THz": 40.0, "log10_of_the_rate_per_second": {"r²SCAN": 1.1, "HSE06": 0.7, "DD-PBE0": 0.6, "HISS": -0.3, "HSE06, relaxed": 0.5}, "range_in_decades": 1.3}, "400 °C": {"prefactor_THz": 40.0, "log10_of_the_rate_per_second": {"r²SCAN": 3.6, "HSE06": 3.4, "DD-PBE0": 3.4, "HISS": 2.8, "HSE06, relaxed": 3.3}, "range_in_decades": 0.8}}, "notes": ["Its rates count the other saddle given too, while the barrier and the prefactor beside them are those of r²SCAN's highest alone. A height over it is from single points at both saddles, as the search left them, with spin tested only at a narrow gap. Relaxed HSE06 takes HSE06's."]}], "barriers_of_the_other_hops_that_were_found,_in_r²SCAN_at_the_lower_cutoff_eV": [1.28, 1.48, 1.72, 2.39], "notes": ["While its hops were searched, it settled 0.12 eV under the first search's lowest form, in r²SCAN, and they start from there.", "r²SCAN's search also met a minimum 0.37 eV under the start, with the defect 3.5 Å away and 5 of the atoms moved by over 0.5 Å."]}], "note_on_the_runs": "A run of rough relaxations has up to four, with the time of all and the steps of the longest.", "run_times": ["rough r²SCAN relaxations of a search, in our DFT code, 10 runs (156 atoms): 428 to 2,560 s each on 4 vCPUs (AMD EPYC, Intel Xeon).", "rough r²SCAN bands, with their saddles and descents, in our DFT code, 24 runs (156 atoms): 230 to 6,234 s each on 4 vCPUs (AMD EPYC, Intel Xeon).", "r²SCAN saddle search and single point, in our DFT code (156 atoms): 234 s on 8 vCPUs (Intel Xeon).", "single points in HSE06, DD-PBE0, HISS, with the search for lower states, in our DFT code, 2 runs (156 atoms): 598 to 736 s each on 16 vCPUs (AMD EPYC).", "HSE06 saddle search and single point, in our DFT code (156 atoms): 1,575 s on 16 vCPUs (Intel Xeon).", "r²SCAN relaxation and single point, in our DFT code (156 atoms): 208 s on 8 vCPUs (Intel Xeon).", "HSE06 relaxation and single point, in our DFT code (156 atoms): 22 s on one H100.", "the whole cell's rough r²SCAN force constants, by finite differences, in our DFT code, 3 runs (156 atoms): 164 to 179 s each on one H100.", "single points in r²SCAN, HSE06, DD-PBE0, HISS, with the search for lower states, in our DFT code, 2 runs (156 atoms): 50 to 68 s each on one H100."]}